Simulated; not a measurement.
{"material": "I4/mmm MoSi₂(001) on Fm-3m NaI(100)", "family": "metals on semiconductors and insulators", "design": {"substrate": "NaI", "film": "MoSi2", "fit": 1}, "method": "One abrupt interface between two stoichiometric slabs in vacuum, at 0 K, with the film strained to the substrate. Indices are on the axes of each space group's standard setting. Each crystal was relaxed beforehand in r²SCAN+rVV10 in VASP. The learned potential PET-MAD ranked its faces and endings, and with D3 chose the arrangement, and but for magnetic metals and some other magnets set the film's thinning and inner displacements and each slab's far face, which DFT holds as they are. r²SCAN+rVV10 in our DFT code (PAW, 480 eV, dipole correction) relaxed up to 6 Å on each side of the interface, and the same atoms of each slab alone, for up to three pairs of endings. The values are those of the pair with the highest work of separation less the cost of its two cuts, which is the potential's less what the bare slabs gain in DFT. Band edges are those of the unstrained bulk crystals in HSE06, plus any spin–orbit shift from r²SCAN in VASP, lined up by the atoms' potentials in each slab's middle, and followed to the interface along any field there.", "check_against_measurements": {"summary": "The barriers were compared with published measurements on 249 pairs, whatever face was measured and with a pair's two barriers related by its measured gap, and were 0.45 eV off for electrons and 0.53 for holes (root mean square), with the largest misses on wide gaps. Their differences between two substrates under one metal beat predicting none, though for electrons only narrowly without the gaps of over 5 eV, but those between two metals on one substrate didn't: they were 0.44 eV off against 0.38, though 70% of those measured at 0.2 eV or more had the right sign. The works were compared with those of 62 pairs, mostly from liquid drops on ceramics or glass and then raised by 28% (the median by which the solid metals' calculated surface energies exceed their liquids' measured surface tensions), and were 0.76 J/m² too high on average, most of all on nitrides, SiC and diamond, and their differences were worse than predicting none (1.04 against 0.54 J/m²). The dipole is unchecked. Where two metals' barriers were calculated to differ by 0.65 eV or more, the measured difference was typically a third of that, so a ranking of metals is the calculation's, and may not hold in real contacts. The 25 electron barriers that were calculated at 0.6 eV or less, with 1.5 eV or more for holes, were 0.5 eV too low on average. About a fifth of the library was added after this comparison: most of its magnets, ordered alloys and semimetals, every crystal of over 24 atoms, and those with Pr, Nd or a noble gas. Eleven electron barriers with those metals, seven of them Cr's, were then 0.77 eV off, or 0.43 without Cr on BN, which was 2.2 eV too low. Three more were stopped unfinished.", "properties": {"electron barrier": {"bar": "missed, with an error in a change of substrate of 0.63 eV, against a bar of 0.40 and 1.31 for predicting no change", "least_change_taken_as_resolved": "0.65 eV"}, "hole barrier": {"bar": "missed, with an error in a change of substrate of 0.80 eV, against a bar of 0.40 and 1.71 for predicting no change", "least_change_taken_as_resolved": "0.8 eV"}}, "failed": {"a barrier's change between two metals on one substrate": "an error of 0.44 eV, against a bar of 0.40 and 0.38 for predicting no change", "work of separation": "an error in a change of 1.04 J/m², against a bar of 0.45 and 0.54 for predicting no change"}}, "known_limit": "Against measurements of liquid metals on crystals with a gap, this method's works of separation did worse than predicting no change. They are those of ideal, clean faces, and can be many times the measured ones, above all on diamond, SiC and nitrides. Our DFT code often warns that a k-mesh, which is shifted off Γ, lacks the crystal's symmetry. For 107 bulk crystals with that warning, the HSE06 gaps were within 0.1 eV of VASP's. Its effect on the slabs is untested.", "warnings": ["Nothing tests how far the two crystals would react in time, or whether this interface could be grown. Other faces, endings or oxygen contents can give very different values."], "substrate": {"formula": "NaI", "space_group": "Fm-3m", "lattice_lengths_A": [6.381, 6.381, 6.381], "face": "(100)", "cells_in_the_ending": 1, "outer_planes_before_relaxing": "NaI, NaI at 3.2 Å", "on_the_relaxed_bare_face": "each element's outermost atom lies at a depth of 0.0 Å for I and 0.2 Å for Na", "hse06_gap_eV": 4.47, "r2scan_rvv10_gap_without_spin_orbit_coupling_eV": 4.49, "spin_orbit_coupling_included": true, "bare_ionisation_energy_eV": 6.14, "bare_electron_affinity_eV": 1.67}, "film": {"formula": "MoSi2", "space_group": "I4/mmm", "lattice_lengths_A": [3.198, 3.198, 7.817], "face": "(001)", "cells_in_the_ending": 1, "outer_planes_before_relaxing": "Si, Mo at 1.3 Å, Si at 2.6 Å", "on_the_relaxed_bare_face": "each element's outermost atom lies at a depth of 0.0 Å for Si and 1.2 Å for Mo", "note": "The lattice lengths are the unstrained crystal's, and the bare levels the strained film's.", "bare_work_function_eV": 4.61}, "fit": "2 cells of MoSi₂(001) on 1 of NaI(100), with [1-10] along [011], in 20.4 Å² and 30 atoms; the film is strained by −0.2% and −0.2% in the plane and +0.4% along its normal", "values": {"electron_barrier_eV": 2.04, "hole_barrier_eV": 2.43, "work_of_separation_J_per_m2": 0.47, "shortest_distance_across_A": 3.02, "interface_dipole_eV": 0.89}, "standard_errors": {}, "definitions": {"electron_barrier_eV": "The substrate's conduction edge less the Fermi level.", "hole_barrier_eV": "The Fermi level less the substrate's valence edge.", "work_of_separation_J_per_m2": "The energy to part the interface into two relaxed slabs, with the film still strained.", "shortest_distance_across_A": "The shortest distance between an atom of the substrate and one of the film.", "interface_dipole_eV": "How far joining raises the film's levels against the substrate's, from where a common vacuum level puts them."}, "search": ["the learned potential PET-MAD, with D3's dispersion, relaxed 32 placings, and has a work of separation of 0.48 J/m² for this one", "NaI ends, before relaxing and in one cell of its face, in NaI, NaI at 3.2 Å", "MoSi₂ ends, before relaxing and in one cell of its face, in Si, Mo at 1.3 Å, Si at 2.6 Å"], "other_endings": [], "bonding": "shortest distance across 3.02 Å (Si–Na, the film's atom first); contacts within 1.17 times their covalent radii and 0.7 Å of both atoms' shortest: Si–Na 4.9 per nm² at 3.02 Å", "structure": {"cell_A": [[4.512, 0.0, 0.0], [0.0, 4.512, 0.0], [0.0, 0.0, 43.2]], "symbols": "Na I Na I Na I Na I Na I Na I Si Mo Si Si Mo Si Si Mo Si Si Mo Si Si Mo Si Si Mo Si", "substrate_atoms": 12, "positions_from_the_learned_potential_A": [[2.26, 2.26, 7.17], [0.01, 4.51, 7.0], [0.01, 0.0, 10.21], [2.26, 2.26, 10.27], [2.26, 2.26, 13.43], [0.0, 0.0, 13.43], [0.0, 0.0, 16.62], [2.26, 2.26, 16.62], [2.25, 2.27, 19.73], [4.51, 0.02, 19.83], [0.01, 0.02, 22.91], [2.26, 2.28, 23.08], [4.5, 0.06, 36.2], [4.49, 2.31, 34.96], [4.5, 0.06, 33.7], [4.49, 2.31, 32.4], [4.49, 0.06, 31.13], [4.49, 2.31, 29.84], [4.5, 0.06, 28.52], [4.49, 2.31, 27.28], [4.49, 0.06, 25.99], [2.24, 2.31, 36.2], [2.24, 0.06, 34.96], [2.24, 2.31, 33.7], [2.24, 0.06, 32.4], [2.24, 2.31, 31.13], [2.24, 0.06, 29.84], [2.24, 2.31, 28.58], [2.24, 0.06, 27.29], [2.24, 2.31, 26.11]], "relaxed_positions_A": [[2.26, 2.26, 7.17], [0.01, 4.51, 7.0], [0.01, 0.0, 10.21], [2.26, 2.26, 10.27], [2.26, 2.26, 13.43], [0.0, 0.0, 13.43], [0.0, 0.0, 16.62], [2.26, 2.26, 16.62], [2.25, 2.27, 19.8], [4.51, 0.02, 19.8], [-0.01, 0.03, 22.95], [2.25, 2.29, 23.02], [4.5, 0.05, 36.27], [4.5, 2.31, 35.03], [4.5, 0.05, 33.77], [4.5, 2.31, 32.47], [4.5, 0.05, 31.19], [4.5, 2.31, 29.89], [4.5, 0.05, 28.54], [4.5, 2.31, 27.32], [4.5, 0.05, 25.96], [2.24, 2.31, 36.27], [2.24, 0.05, 35.03], [2.24, 2.31, 33.77], [2.24, 0.05, 32.47], [2.24, 2.31, 31.19], [2.24, 0.05, 29.89], [2.24, 2.31, 28.61], [2.24, 0.05, 27.32], [2.24, 2.31, 26.14]], "largest_force_eV_per_A": 0.024}, "run_times": ["structure search with the learned potential PET-MAD and D3 (30 atoms): 63 s on 16 vCPUs (AMD EPYC).", "r²SCAN+rVV10 potentials and edges of a bulk crystal in our DFT code (2 atoms): 7 s on 16 vCPUs (Intel Xeon).", "HSE06 band edges of a bulk crystal in our DFT code (2 atoms): 5 s on 16 vCPUs (AMD EPYC).", "r²SCAN+rVV10 relaxation of a slab in our DFT code, 3 runs (12 to 30 atoms): 17 to 81 s each on 16 vCPUs (Intel Xeon).", "r²SCAN+rVV10 single point of a slab in our DFT code, 3 runs (12 to 30 atoms): 14 to 62 s each on 16 vCPUs (AMD EPYC, Intel Xeon)."]}